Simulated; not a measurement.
{"formula": "Ba4Nb2TeO12", "space_group": "R3m", "property": "lattice thermal conductivity", "of": {"temperature_K": 300}, "method": {"name": "the phonons' Boltzmann equation with three-phonon, four-phonon and isotope scattering, and wave-like tunnelling between branches, on forces from r²SCAN", "program": "The DFT code, phono3py 4.13 and FourPhonon 1.3, with our own scripts for the force constants", "known_error": "In our test of r²SCAN near 300 K on 44 crystals that are bonded in three dimensions, it lay typically 13% above single crystals' measured values and 50% above polycrystals', and one in ten was off by a factor of 2."}, "notes": ["The crystal is taken as perfectly ordered, and any mixing of its elements on one kind of site, as in a solid solution, would usually lower the conductivity, and greatly if their masses differ widely.", "The conductivity is a mean over directions, for the perfect lattice as it is at 0 K, whether or not that survives to this temperature.", "The force constants were fitted to the forces in 74 randomly displaced supercells, with Born charges found by perturbation theory with r²SCAN.", "The strongest bonds set the cubic forces' share, which says little of a loosely held atom.", "The carriers' medians are weighted by the heat that each mode carries, and that of the free path needn't be the product of the other two. These medians follow whichever modes still carry the heat, so more scattering can raise them.", "Branches are counted from the lowest at each wavevector.", "The phonons' mesh has 441 wavevectors, and a listed mode's share of the heat is that of all its equivalent wavevectors together. The modes nearest Γ also stand for the longer waves that the mesh misses, so their shares, and those of the lowest frequencies, depend on the mesh.", "Tunnelling between branches is in the conductivity, and is left out of the shares of the heat and of the medians.", "An element's sites are numbered in the order in which the structure lists them.", "Wavevectors q are in the reciprocal axes of the conventional cell.", "The values leave out spin–orbit coupling.", "The remaining notes are on the crystal's structure and ground state.", "In a wide-gap oxide of Ti, V, Nb, Ta, Mo or W, the gap in r²SCAN is typically 0 to 15% below the measured edge of absorption, by our tests."], "structure": {"cell": {"a": 5.793, "c": 28.393}, "sites": [["Ba", "3a", 0, 0, 0], ["Ba", "3a", 0, 0, 0.1478], ["Ba", "3a", 0, 0, 0.4228], ["Ba", "3a", 0, 0, 0.576], ["Nb", "3a", 0, 0, 0.2854], ["Nb", "3a", 0, 0, 0.8642], ["Te", "3a", 0, 0, 0.7063], ["O", "9b", 0.161, 0.839, 0.7402], ["O", "9b", 0.1695, 0.8305, 0.5023], ["O", "9b", 0.1711, 0.8289, 0.9172], ["O", "9b", 0.1721, 0.8279, 0.3299]], "relaxed_in": "r²SCAN", "starting_structure": "a guess, made by putting other elements into another crystal's structure, and relaxing or resizing it with learned potentials"}, "values": {"conductivity_W_per_m_K": 2.3, "conductivity_by_axis_W_per_m_K": {"a": 2.5, "b": 2.5, "c": 1.9}, "isotopically_pure_conductivity_W_per_m_K": 2.3, "conductivity_in_100_nm_grains_W_per_m_K": 1.8, "conductivity_by_axis_within_one_100_nm_grain_W_per_m_K": {"a": 2.1, "b": 2.1, "c": 1.4}, "frequency_below_which_heat_is_carried_in_100_nm_grains_cm-1": {"50%": 57, "90%": 229}, "percent_of_heat_by_the_lowest_three_branches_in_100_nm_grains": 61, "lattice_thermal_diffusivity_mm2_per_s": 1.0, "isochoric_heat_capacity_MJ_per_m3_K": 2.3, "heat_carriers": {"median_free_path_nm": 24, "median_speed_km_per_s": 2.7, "median_lifetime_ps": 6.9, "percent_of_heat_capacity_that_carries_half_the_heat": 0.56}, "frequency_below_which_heat_is_carried_cm-1": {"50%": 54, "90%": 179}, "percent_of_heat_by_frequency_cm-1": {"0 to 50": 42, "50 to 100": 37, "100 to 150": 7, "150 to 200": 6, "200 to 250": 1, "250 to 300": 2, "300 to 350": 2, "over 350": 3}, "percent_of_heat_by_branch": {"1": 21, "2": 24, "3": 24, "4": 4, "5": 3, "6": 1, "7 to 57": 22}, "modes_that_carry_the_most_heat": [{"branch": 3, "at": "q = (0, 0, 1/3)", "equivalent_wavevectors": 2, "frequency_cm-1": 20, "speed_km_per_s": 5.0, "lifetime_ps": 79, "percent_of_heat": 5.2}, {"branch": 3, "at": "q = (1/7, 0, 0)", "equivalent_wavevectors": 6, "frequency_cm-1": 54, "speed_km_per_s": 5.0, "lifetime_ps": 8.1, "percent_of_heat": 4.9}, {"branch": 1, "at": "q = (1/7, 0, 0)", "equivalent_wavevectors": 6, "frequency_cm-1": 28, "speed_km_per_s": 3.0, "lifetime_ps": 17, "percent_of_heat": 3.7}, {"branch": 2, "at": "q = (1/7, 0, 0)", "equivalent_wavevectors": 6, "frequency_cm-1": 30, "speed_km_per_s": 3.1, "lifetime_ps": 16, "percent_of_heat": 3.6}, {"branch": 3, "at": "q = (1/7, 0, 1/3)", "equivalent_wavevectors": 6, "frequency_cm-1": 58, "speed_km_per_s": 5.0, "lifetime_ps": 6.9, "percent_of_heat": 3.5}, {"branch": 3, "at": "q = (0, 1/7, 1/3)", "equivalent_wavevectors": 6, "frequency_cm-1": 54, "speed_km_per_s": 4.7, "lifetime_ps": 7.0, "percent_of_heat": 3.2}, {"branch": 2, "at": "q = (1/7, 0, 1/3)", "equivalent_wavevectors": 6, "frequency_cm-1": 29, "speed_km_per_s": 2.7, "lifetime_ps": 20, "percent_of_heat": 3.0}, {"branch": 1, "at": "q = (0, 1/7, 1/3)", "equivalent_wavevectors": 6, "frequency_cm-1": 32, "speed_km_per_s": 3.0, "lifetime_ps": 16, "percent_of_heat": 3.0}], "heat_capacity_weighted_anharmonic_linewidth_percent_of_frequency": 2.4, "cubic_forces_at_classical_thermal_displacements_percent_of_harmonic": 15, "four_phonon_percent_of_heat_carrying_phonons_scattering": 10, "tunnelling_percent_of_conductivity": 18}, "ground_state": {"method": "r²SCAN", "program": "dft", "energy_above_hull_meV_per_atom": 1, "magnetic_order": "none"}, "notes_on_the_results": {"notes": ["The conductivity would be 10% higher without four-phonon scattering, and 1% lower in the relaxation-time approximation.", "Our own correction for the longest sound waves, which phono3py's mesh samples poorly, gives 10% of the conductivity.", "The grains' walls are taken to scatter every phonon. The conductivity in grains includes 0.40 W/(m K) of tunnelling, which was calculated again with the walls' scattering added to the modes' widths. The values by axis within one grain include tunnelling.", "Tunnelling isn't calculated again for the mean values without four-phonon scattering and with one isotope of each element, but is held at 0.41 W/(m K).", "By the fitted force constants, the lowest optical mode at Γ is 80 cm⁻¹, moving the atoms mostly perpendicular to c, with 83% of its kinetic energy on Ba (52% on Ba2 and 15% on Ba3); and the lowest mode of the waves that double the cell, at q = (0, 0, 3/2), is 42 cm⁻¹, moving the atoms mostly perpendicular to c, with 47% of its kinetic energy on Ba (23% on Ba1 and 12% on Ba4), 22% on O, 16% on Te and 15% on Nb (12% on Nb1). A mode can be low because its atoms are heavy, so these shares needn't show which atom is held most loosely.", "A separate calculation of its harmonic spectrum, by frozen waves, found no imaginary mode at its own wavevectors."]}, "run_times": {"this_property": ["Drawing of randomly displaced supercells: 3 s on 4 vCPUs (AMD EPYC).", "r²SCAN single point, 78 runs: from 8 s (76 atoms, 3 k-points) to 27 s (95 atoms, 2×2×2 k-mesh) on 16 vCPUs, summing to 20 min.", "r²SCAN DFPT permittivity and Born charges with their ground state (19 atoms, 32 k-points, further k-points of its own for the field's response): 22 s on 16 vCPUs (AMD EPYC).", "phono3py and FourPhonon, phonon Boltzmann transport with three-phonon scattering and randomly sampled four-phonon processes, after a fit of force constants to given forces (19 atoms, 441 three-phonon q-points): 5.7 min on 16 vCPUs (AMD EPYC).", "Together these used 6.8 vCPU-hours."]}}